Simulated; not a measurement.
{"series": "Adsorption of HCl on wurtzite ZnO(10-10)", "what_changes": "how the surface is ended", "about": "These values are gathered from the members' own records, and the series may have further members that aren't given here. A pair of members is compared in the methods that have both. The methods disagree on it if two put it in opposite orders, each by more than any stated margin, and it's otherwise too close to tell if one is within that margin. Signs are counted likewise. A percentage is null where the mean size is within the margin. Agreement between methods doesn't show that they're right.", "quantities": [{"quantity": "adsorption energy, in eV", "methods_and_checks": ["Plane-wave PAW DFT, with one adsorbate in a periodic slab's cell. A learned potential proposed the poses, r²SCAN+rVV10 relaxed the best, and the other functionals took its lowest structure, which they relaxed again on metals and left as it was elsewhere, so another form may be lower in them. Each value is for the lowest structure found in which the adsorbate stays whole, counted from the clean slab and the free adsorbate, and is negative for binding. A member that reacted in every start, or in effect in its lowest structure, is missing. Reactions weren't searched for and no barrier was calculated, so a member with no remark on a lower product may be only metastable too. Members can also differ in their cell, as each one's coverage shows, and unlike surfaces in their slab's thickness and in how fully they're ended."], "members": [{"member": "fluorinated wurtzite ZnO(10-10), with 11.9 F per nm²", "note": "0.7 per nm²; hydrogen-bonded; counted from a metastable form of the clean slab; the search also met a lower product of a reaction, at -1.73 eV in r²SCAN+rVV10; its class is unchecked against measurements", "r²SCAN+rVV10": -0.46, "rev-vdW-DF2": -0.3, "RPBE-D3": -0.24, "HSE06-D3": -0.35, "ωB97M-V": -0.38}, {"member": "hydroxylated wurtzite ZnO(10-10), with 3.0 terminal OH, 3.0 bridging OH and 3.0 H₂O per nm²", "note": "0.7 per nm²; hydrogen-bonded; the search also met a lower product of a reaction, at -1.22 eV in r²SCAN+rVV10; its class is unchecked against measurements", "r²SCAN+rVV10": -0.49, "rev-vdW-DF2": -0.45, "RPBE-D3": -0.45, "HSE06-D3": -0.48, "ωB97M-V": -0.37}], "agreement": {"margin": 0.05, "all methods": {"on_each_member's_sign": {"agree": 2, "disagree": 0}, "on_each_pair's_order": {"agree": 0, "disagree": 0, "too_close_to_tell": 1}}, "rev-vdW-DF2 against r²SCAN+rVV10": {"on_each_member's_sign": {"agree": 2, "disagree": 0}, "on_each_pair's_order": {"agree": 0, "disagree": 0, "too_close_to_tell": 1}, "mean_difference": 0.1, "mean_absolute_difference_as_percent_of_the_mean_size": 21.1, "mean_absolute_difference_in_changes_between_members_as_percent_of_their_mean_size": null}, "RPBE-D3 against r²SCAN+rVV10": {"on_each_member's_sign": {"agree": 2, "disagree": 0}, "on_each_pair's_order": {"agree": 0, "disagree": 0, "too_close_to_tell": 1}, "mean_difference": 0.13, "mean_absolute_difference_as_percent_of_the_mean_size": 27.4, "mean_absolute_difference_in_changes_between_members_as_percent_of_their_mean_size": null}, "HSE06-D3 against r²SCAN+rVV10": {"on_each_member's_sign": {"agree": 2, "disagree": 0}, "on_each_pair's_order": {"agree": 0, "disagree": 0, "too_close_to_tell": 1}, "mean_difference": 0.06, "mean_absolute_difference_as_percent_of_the_mean_size": 12.6, "mean_absolute_difference_in_changes_between_members_as_percent_of_their_mean_size": null}, "ωB97M-V against r²SCAN+rVV10": {"on_each_member's_sign": {"agree": 2, "disagree": 0}, "on_each_pair's_order": {"agree": 0, "disagree": 0, "too_close_to_tell": 1}, "mean_difference": 0.1, "mean_absolute_difference_as_percent_of_the_mean_size": 21.1, "mean_absolute_difference_in_changes_between_members_as_percent_of_their_mean_size": null}}}]}